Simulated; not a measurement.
{"film": "amorphous In–Ga–Zn oxide (In:Ga:Zn = 2:3:1)", "defect": "an oxygen vacancy", "series": "Oxygen vacancies in amorphous In–Ga–Zn oxide (In:Ga:Zn = 2:3:1), from site to site", "method": "Plane-wave PAW DFT in our DFT code, at the one k-point (¼, ¼, ¼) and at the film's own fixed lattice. r²SCAN found the structures, with the middle of a smooth cutoff at 330 eV in the searches and then at 540 eV. HSE06, DD-PBE0 and HISS are single points at those structures, at 510 eV. DD-PBE0 has 1/ε∞ = 0.282 of exact exchange, by the film's calculated ε∞, and HISS is a double range-separated hybrid. An even number of electrons was relaxed without spin, and then tested for a lower magnetic state in r²SCAN, but in the hybrids only at saddles with a narrow gap. \"HSE06, relaxed\" is no single point, but has each structure converged again in HSE06. At each charge DFT relaxed starting structures about the site, and for a full shell that stayed there a learned potential proposed more. The lowest form at the site was taken, which needn't be the lowest in the cell. Where hops were searched, it then settled, step by step, into any lower minimum that it reaches with its electrons kept, either over less than 0.2 eV or, if that minimum is no hop away, by a way no higher than its lowest hop. Values are for the settled form unless they say otherwise. A vacancy lies at that O site of the perfect film which is left over when all O are matched to those by the least movement, so it can move while trapped electrons stay on some of the same metals. An ionised one often settles at another site, and its main level then includes that move. Annealing, which wasn't done, would let an ionised one find lower sites and the glass close up further about it, and so raise its levels. A hop moves an O or H by over 1.5 Å to another site, or changes what an H is bonded to. It keeps any trapped electrons at every minimum and saddle on its way, and in r²SCAN has a barrier back of at least 0.15 eV. Its barrier is r²SCAN's highest saddle over the start, with no zero-point energy or correction for images. Where it has several, those within 0.1 eV of that one were tested too, and some lower ones, as where its prefactor is large. Its rate adds the waiting time over any of them that lengthens the wait by a quarter or more in some method. An untested one may still be the slowest. A rate is along that one way, and counts no time in any minimum but the start. A hop's end may fall further. A single hop may be undone, so these aren't the activation energies of diffusion. Climbing-image nudged elastic bands (NEBs) ran towards the likeliest neighbouring minima. A saddle was sought at each hump, and any that converged was relaxed down both sides, until saddles, or NEBs with no hump, joined the two ends, or a few rounds had run. The lowest hops found are given, with each sort of end in turn. Rates are from harmonic transition-state theory with quantum modes and no thermal expansion, times Skodje and Truhlar's tunnelling factor for a parabolic barrier. A prefactor is one saddle's rate divided by exp(−barrier/kT), so it includes the zero-point energy, which the barrier leaves out. Every method's rate has r²SCAN's prefactor, in which any other mode within 15 cm⁻¹ of zero counts as 15. The modes are the whole cell's, at the lower cutoff. Structures and charges are r²SCAN's. In, Ga and Zn count as bonded to O within 2.65, 2.35 and 2.5 Å, and to H within 2.45, 2.2 and 2.25. A bond to O is broken or made if it passes that by 0.15 Å on both sides. Coordinates are in Å from the O, the vacant site, the H or the middle of two H.", "film's_making": "The film is modelled by 8 cubic, periodic and stoichiometric cells of 174 atoms, with no surface and no hydrogen of their own. A learned potential cooled each from a melt, at 10 K/ps from 1,900 to 700 K, at no pressure. r²SCAN relaxed the cells to zero pressure, though a cube keeps a shear stress of about 1 GPa, and aged them: it put a vacancy (neutral, and +2) or a proton at each O, or a hydride beside each metal atom, relaxed, undid that and relaxed again, and kept any form that was over 0.04 eV lower with no O–O or metal–metal bond. A wider search can still find lower ones. A sputtered or ALD film isn't made so, and its structure may differ.", "known_errors": "At 34 sites r²SCAN's search was repeated with twice the effort and another seed. Of their 50 lowest barriers, 37 stayed within 0.05 eV. The rest moved by a median of 24%, and three several-fold, mostly as the defect began in another form. At the full cutoff and with opposite finite differences, 12 hops' r²SCAN prefactors moved by 0.08 of a decade (root mean square; 20%), but the harmonic approximation itself wasn't tested. Converged again in cells eight times as large, in r²SCAN at the lower cutoff, 61 barriers moved by 0.10 eV (root mean square; 12% of their mean), and most where the defect rearranges the film widely. Nine more had saddles whose filled level lay over r²SCAN's conduction edge or within 0.3 eV of it, and at least four of those ionised. Even with their electrons kept at the defect, the nine fell by 25% on average (17% in HSE06 at those structures), and two by over 75%. At the same structures, 31 r²SCAN barriers differed in VASP by 0.05 eV (root mean square; 6%). Against the RPA at the same structures, 36 barriers of defects with H were on average 12% lower in r²SCAN, and 7 to 8% in HSE06 and DD-PBE0, while HISS's scattered by 12%. For 24 of bare vacancies, the root mean square difference was 5% in HSE06 and DD-PBE0, 10% in r²SCAN and 14% in HISS. ", "lab_check": "We found no measured barrier or rate that is known to be this defect's, so these values are unchecked. Models of films' anneals and transistors' drift that were built on like calculations have missed their tests against measurements.", "cell": {"atoms": "In24 Ga36 Zn12 O102", "side_Å": 13.13, "film's_density_g/cm³": 5.81}, "site": "cell 6, site 147 (InGa2), an O that was chosen at random, apart from its cell's others", "charges": [{"charge": "+2", "start": {"vacant_O_site_in_the_perfect_film,_which_isn't_the_chosen_one": {"its_metals_(and_how_many_O_each_has)": "Ga at 1.84 Å (4 O), Ga at 1.93 Å (5 O), In at 2.19 Å (6 O)", "Bader_charge_e": -1.33, "electron's_potential_energy_over_the_mean_at_O_eV": 0.44}}, "search": "20 relaxations at neighbouring places, 34 NEBs and 32 saddles", "hops": [{"hop": "the vacancy moves", "saddles_on_the_way": 1, "film's_change": {"furthest_move": "O by 1.77 Å", "move_over_0.5_Å": "4 O and 1 Ga", "bonds_broken": "1 Ga–O and 1 Zn–O", "bonds_made": "1 In–O and 1 Ga–O"}, "saddle": {"its_unstable_mode_moves_most": "Ga", "moving_O's_metals": "Ga at 1.80 Å (4 O), In at 2.10 Å (6 O)", "atoms_within_3.5_Å_of_the_moving_O_xyz": "O 0.00 0.00 0.00; Ga -0.48 1.30 -1.15; In 1.19 0.34 1.70; Ga -1.58 -1.64 1.16; Ga 0.47 -2.26 -1.18; O -0.30 -1.22 2.38; O -2.64 -0.83 -0.06; O -1.62 0.66 -2.37; O 1.16 1.90 -1.94; O 0.58 -1.25 -2.67; O 1.50 2.45 0.95; O 2.95 0.44 0.54; O -0.69 -2.97 0.16; O 1.99 -2.42 -0.13; Ga 2.66 1.78 -0.69; O -1.04 3.06 -0.65", "imaginary_wavenumber_cm⁻¹": 90}, "end": {"metals_about_the_emptied_site": "InGa2"}, "end_over_the_start_eV": {"r²SCAN": 0.1, "HSE06": 0.08, "DD-PBE0": 0.06, "HISS": -0.01, "HSE06, relaxed": 0.06}, "barrier_eV": {"r²SCAN": 0.54, "HSE06": 0.54, "DD-PBE0": 0.55, "HISS": 0.55, "HSE06, relaxed": 0.55}, "barrier's_range_across_methods": {"eV": 0.01, "percent_of_their_mean": 2}, "zero-point_change_eV": -0.01, "rates": {"100 °C": {"prefactor_THz": 18.0, "log10_of_the_rate_per_second": {"r²SCAN": 6.0, "HSE06": 5.9, "DD-PBE0": 5.9, "HISS": 5.9, "HSE06, relaxed": 5.9}, "range_in_decades": 0.2}, "250 °C": {"prefactor_THz": 19.0, "log10_of_the_rate_per_second": {"r²SCAN": 8.1, "HSE06": 8.0, "DD-PBE0": 8.0, "HISS": 8.0, "HSE06, relaxed": 8.0}, "range_in_decades": 0.1}, "400 °C": {"prefactor_THz": 19.0, "log10_of_the_rate_per_second": {"r²SCAN": 9.3, "HSE06": 9.2, "DD-PBE0": 9.2, "HISS": 9.2, "HSE06, relaxed": 9.2}, "range_in_decades": 0.1}}}, {"hop": "the vacancy moves", "saddles_on_the_way": 1, "film's_change": {"furthest_move": "O by 1.76 Å", "move_over_0.5_Å": "4 O and 3 Ga", "bonds_broken": "2 In–O, 3 Ga–O and 1 Zn–O", "bonds_made": "3 Ga–O"}, "saddle": {"its_unstable_mode_moves_most": "O", "moving_O's_metals": "Ga at 1.79 Å (4 O), Ga at 2.08 Å (5 O), In at 2.19 Å (6 O)", "atoms_within_3.5_Å_of_the_moving_O_xyz": "O 0.00 0.00 0.00; Ga -0.72 1.64 -0.06; Ga -1.05 -0.81 -1.60; In 0.36 -1.84 1.13; Ga 1.89 -0.33 -1.38; O -0.67 -2.37 -0.70; O 2.12 -1.56 -0.02; O -1.49 1.31 -1.72; O 0.43 -0.25 -2.65; O 0.63 2.88 -0.20; O -0.53 -0.89 2.82; In 2.19 2.07 1.12; O 2.90 1.16 -0.82; O -1.74 2.48 1.18", "imaginary_wavenumber_cm⁻¹": 75}, "end": {"metals_about_the_emptied_site": "In2Ga2"}, "end_over_the_start_eV": {"r²SCAN": 0.41, "HSE06": 0.47, "DD-PBE0": 0.5, "HISS": 0.58, "HSE06, relaxed": 0.46}, "barrier_eV": {"r²SCAN": 0.68, "HSE06": 0.72, "DD-PBE0": 0.74, "HISS": 0.82, "HSE06, relaxed": 0.72}, "barrier's_range_across_methods": {"eV": 0.15, "percent_of_their_mean": 20}, "zero-point_change_eV": -0.03, "rates": {"100 °C": {"prefactor_THz": 16.0, "log10_of_the_rate_per_second": {"r²SCAN": 4.1, "HSE06": 3.5, "DD-PBE0": 3.2, "HISS": 2.1, "HSE06, relaxed": 3.5}, "range_in_decades": 2.0}, "250 °C": {"prefactor_THz": 14.0, "log10_of_the_rate_per_second": {"r²SCAN": 6.6, "HSE06": 6.2, "DD-PBE0": 6.0, "HISS": 5.2, "HSE06, relaxed": 6.2}, "range_in_decades": 1.4}, "400 °C": {"prefactor_THz": 13.0, "log10_of_the_rate_per_second": {"r²SCAN": 8.1, "HSE06": 7.7, "DD-PBE0": 7.6, "HISS": 7.0, "HSE06, relaxed": 7.7}, "range_in_decades": 1.1}}}, {"hop": "the vacancy moves", "saddles_on_the_way": 2, "film's_change": {"furthest_move": "O by 2.29 Å", "move_over_0.5_Å": "5 O and 2 Ga", "bonds_broken": "3 In–O and 4 Ga–O", "bonds_made": "3 In–O and 3 Ga–O"}, "saddle": {"its_unstable_mode_moves_most": "O", "moving_O's_metals": "Ga at 1.82 Å (4 O), Ga at 1.88 Å (5 O), Ga at 2.12 Å (5 O)", "atoms_within_3.5_Å_of_the_moving_O_xyz": "O 0.00 0.00 0.00; Ga 0.84 0.69 -1.45; Ga 0.31 0.36 1.82; Ga -0.60 -1.97 0.52; O -0.94 -1.12 2.10; In -1.83 2.13 -0.17; O -1.25 -2.27 -1.12; O 0.06 2.49 -1.41; O 1.61 1.92 1.59; O 1.88 -0.61 2.22; O 2.65 0.98 -1.17; O -0.02 0.42 -3.04; O -2.62 0.72 -1.58; O 0.87 -2.98 0.96; O -0.69 1.55 2.85; Ga 3.14 -1.23 0.87", "imaginary_wavenumber_cm⁻¹": 60}, "end": {"metals_about_the_emptied_site": "InGa3"}, "end_over_the_start_eV": {"r²SCAN": 0.67, "HSE06": 0.75, "DD-PBE0": 0.79, "HISS": 0.94, "HSE06, relaxed": 0.74}, "barrier_eV": {"r²SCAN": 0.84, "HSE06": 0.94, "DD-PBE0": 0.99, "HISS": 1.17, "HSE06, relaxed": 0.94}, "barrier's_range_across_methods": {"eV": 0.33, "percent_of_their_mean": 34}, "zero-point_change_eV": -0.07, "rates": {"100 °C": {"prefactor_THz": 390.0, "log10_of_the_rate_per_second": {"r²SCAN": 3.3, "HSE06": 1.9, "DD-PBE0": 1.2, "HISS": -1.2, "HSE06, relaxed": 1.9}, "range_in_decades": 4.5}, "250 °C": {"prefactor_THz": 300.0, "log10_of_the_rate_per_second": {"r²SCAN": 6.4, "HSE06": 5.4, "DD-PBE0": 4.9, "HISS": 3.2, "HSE06, relaxed": 5.4}, "range_in_decades": 3.2}, "400 °C": {"prefactor_THz": 270.0, "log10_of_the_rate_per_second": {"r²SCAN": 8.2, "HSE06": 7.4, "DD-PBE0": 7.0, "HISS": 5.7, "HSE06, relaxed": 7.4}, "range_in_decades": 2.5}}}]}, {"charge": "0", "start": {"vacant_O_site_in_the_perfect_film": {"its_metals_(and_how_many_O_each_has)": "Ga at 1.81 Å (4 O), Ga at 2.01 Å (5 O), In at 2.11 Å (6 O)", "Bader_charge_e": -1.29, "electron's_potential_energy_over_the_mean_at_O_eV": 0.4}, "trapped_electrons": {"of_the_highest_filled_level": "Ga with 3 O has 29% (and gains 0.83 e), In with 5 O has 13% (and gains 0.33 e)", "closest_of_those_metals": "Ga–In at 2.84 Å, against 3.47 in the perfect film"}}, "search": "12 relaxations at neighbouring places, 12 NEBs and 16 saddles", "ionising": "It can give electrons to the conduction band. In r²SCAN the lowest such way found has its top 1.02 eV over the start. That is only an upper bound, and has no rate, since the band lies well over its true edge at this k-point. That way is lower than any hop that was found at this charge, so in r²SCAN it would probably ionise first.", "hops": [{"hop": "the vacancy moves", "saddles_on_the_way": 1, "film's_change": {"furthest_move": "O by 2.37 Å", "move_over_0.5_Å": "1 O and 1 Ga", "bonds_broken": "1 In–O and 1 Zn–O", "bonds_made": "1 In–O and 1 Ga–O"}, "saddle": {"its_unstable_mode_moves_most": "O", "moving_O's_metals": "Ga at 1.82 Å (4 O), Ga at 1.83 Å (4 O), In at 2.51 Å (4 O)", "atoms_within_3.5_Å_of_the_moving_O_xyz": "O 0.00 0.00 0.00; Ga -0.21 1.18 -1.37; Ga -0.64 -1.49 0.84; In 2.32 0.08 0.95; Zn 0.13 1.30 2.44; O 1.54 1.56 -1.73; O -0.19 -2.80 -0.41; O -1.11 2.61 -0.74; O -2.14 -1.22 1.82; O 0.53 -2.33 2.08; O 2.67 -1.81 0.12; O 1.32 -1.29 -2.74; In -0.59 -2.24 -2.41; O -1.69 2.18 2.14", "imaginary_wavenumber_cm⁻¹": 138}, "end": {"trapped_electrons": {"of_the_highest_filled_level": "In with 3 O has 20% (and gains 0.65 e), Zn with 3 O has 14% (and gains 0.32 e), Ga with 4 O has 7% (and gains 0.24 e)", "closest_of_those_metals": "In–Zn at 2.90 Å, against 3.42 in the perfect film"}, "metals_about_the_emptied_site": "InGa2Zn"}, "end_over_the_start_eV": {"r²SCAN": 0.37, "HSE06": 0.34, "DD-PBE0": 0.36, "HISS": 0.4, "HSE06, relaxed": 0.34}, "barrier_eV": {"r²SCAN": 1.45, "HSE06": 1.56, "DD-PBE0": 1.66, "HISS": 1.83, "HSE06, relaxed": 1.57}, "barrier's_range_across_methods": {"eV": 0.38, "percent_of_their_mean": 24}, "zero-point_change_eV": -0.04, "rates": {"100 °C": {"prefactor_THz": 430.0, "log10_of_the_rate_per_second": {"HSE06": -6.5, "DD-PBE0": -7.8, "HISS": -10.1}, "range_in_decades": 3.7}, "250 °C": {"prefactor_THz": 410.0, "log10_of_the_rate_per_second": {"HSE06": -0.4, "DD-PBE0": -1.4, "HISS": -3.0}, "range_in_decades": 2.6}, "400 °C": {"prefactor_THz": 410.0, "log10_of_the_rate_per_second": {"HSE06": 2.9, "DD-PBE0": 2.2, "HISS": 0.9}, "range_in_decades": 2.0}}, "notes": ["At the saddle, in r²SCAN and relaxed HSE06, the highest filled level lies over the conduction edge or within 0.3 eV of it, so in a larger cell the band may take its electrons."]}]}], "note_on_the_runs": "A run of rough relaxations has up to four, with the time of all and the steps of the longest.", "run_times": ["rough r²SCAN relaxations of a search, in our DFT code, 10 runs (173 atoms): 125 to 1,943 s each on 4 vCPUs (AMD EPYC, Intel Xeon).", "rough r²SCAN bands, with their saddles and descents, in our DFT code, 24 runs (173 atoms): 263 to 4,553 s each on 8 vCPUs (AMD EPYC, Intel Xeon).", "rough r²SCAN bands, with their saddles and descents, in our DFT code, 22 runs (173 atoms): 220 to 4,662 s each on 4 vCPUs (AMD EPYC, Intel Xeon).", "r²SCAN saddle search and single point, in our DFT code, 5 runs (173 atoms): 268 to 947 s each on 8 vCPUs (AMD EPYC, Intel Xeon).", "single points in HSE06, DD-PBE0, HISS, with the search for lower states, in our DFT code, 8 runs (173 atoms): 41 to 113 s each on one H100.", "HSE06 saddle search and single point, in our DFT code, 4 runs (173 atoms): 30 to 54 s each on one H100.", "r²SCAN relaxation and single point, in our DFT code, 4 runs (173 atoms): 201 to 1,021 s each on 8 vCPUs (AMD EPYC, Intel Xeon).", "HSE06 relaxation and single point, in our DFT code, 4 runs (173 atoms): 28 to 31 s each on one H100.", "the whole cell's rough r²SCAN force constants, by finite differences, in our DFT code, 6 runs (173 atoms): 207 to 249 s each on one H100."]}